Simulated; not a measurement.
{"property": "segregation of a dopant, solute or vacancy to a planar fault", "host": "AlN", "host_structure": "wurtzite", "fault": "I2 stacking fault on (0 0 0 1)", "guest": "Ca on a site of Al, at a charge of −1", "series": ["Guests on sites of Al at the I2 stacking fault on (0 0 0 1) in wurtzite AlN"], "definition": "A segregation energy is that of the cell with the guest at a site, less that with it at the reference, 12.2 Å from the fault's middle. A negative one means that the fault binds the guest. The cell has a uniform background of opposite charge, and no free carriers. The record is for this charge alone, which needn't be the stable one. The fault is polar: in r²SCAN an electron's potential energy steps by −0.576 eV across it, as the height rises towards the cation face. So a negative guest lies 0.576 eV higher anywhere below the fault, until free carriers screen the step. Its energies are shifted to count from the crystal on the other side, with the repeated cell's own field taken out. Every method takes r²SCAN's step, so they agree more than they otherwise would.", "method": "r²SCAN, with plane waves and PAW, in a fixed periodic cell of 240 sites, in which the faults lie 25 Å apart and the guest 10.8 Å from its images. The learned potential PET-MAD, which knows no charge, relaxed 24 starts, with the guest or its neighbours pushed off each site. r²SCAN relaxed every atom, from each ideal site, shaken and without symmetry. The plane waves faded out smoothly about a cutoff of 510 eV, with Gaussian smearing of 0.01 eV, and energies are taken to zero width. The k-mesh was 2×2×1, shifted off Γ. The DFT code's search for lower electronic states ran on each final structure, and included magnetic ones. HSE06 and PBEsol repeated the main sites as single points on r²SCAN's structures, at 480 and 480 eV. The structures were scaled by 1.002 for PBEsol, which brings the pure host to that functional's own volume. There is no spin–orbit coupling, and no vibration or temperature. Neighbours are listed out to 2.30 Å, or to 1.22 times the nearest one's distance if that is more.", "known_errors": "No segregation energy has been checked against a measurement. Wider or longer cells moved ten guests' energies by 0.003 eV (3%) on average, and at most by 0.019. A search with about three times the starts, and harder shakes, changed one of 32 cases drawn at random by over 0.01 eV: an interstitial H, by 0.08. None of those guests had a lone pair.", "segregation_energy_on_the_site_nearest_the_fault's_middle_eV": {"r2SCAN": 0.34, "HSE06": 0.328, "PBEsol": 0.336}, "agreement": "The methods agree on the sign. They span 0.012, or 4% of their mean size.", "lowest_site_near_the_fault": {"height_ang": 2.81, "segregation_energy_eV": {"r2SCAN": 0.208, "HSE06": 0.194, "PBEsol": 0.203}}, "sites": [{"height_ang": 0.3, "segregation_energy_eV": {"r2SCAN": 0.34, "HSE06": 0.328, "PBEsol": 0.336}, "r2SCAN": {"without_the_guest": {"stacking": "cubic", "neighbours_ang": "3 N at 1.894, 1 N at 1.908", "bader_charge_e": 2.49}, "neighbours_ang": "3 N at 2.193, 1 N at 2.241", "move_off_the_site_ang": 0.05, "bader_charge_e": 1.41, "gap_on_a_mesh_that_misses_the_band_edges_eV": 4.23}}, {"height_ang": -2.22, "segregation_energy_eV": {"r2SCAN": 0.502, "HSE06": 0.502, "PBEsol": 0.501}, "r2SCAN": {"without_the_guest": {"stacking": "cubic", "neighbours_ang": "3 N at 1.890, 1 N at 1.909", "bader_charge_e": 2.5}, "neighbours_ang": "3 N at 2.192, 1 N at 2.238", "move_off_the_site_ang": 0.05, "bader_charge_e": 1.41, "gap_on_a_mesh_that_misses_the_band_edges_eV": 4.01}}, {"height_ang": 2.81, "segregation_energy_eV": {"r2SCAN": 0.208, "HSE06": 0.194, "PBEsol": 0.203}, "r2SCAN": {"without_the_guest": {"stacking": "hexagonal", "neighbours_ang": "4 N at 1.894", "bader_charge_e": 2.5}, "neighbours_ang": "3 N at 2.191, 1 N at 2.228", "move_off_the_site_ang": 0.02, "bader_charge_e": 1.41, "gap_on_a_mesh_that_misses_the_band_edges_eV": 4.43}}, {"height_ang": -4.71, "segregation_energy_eV": {"r2SCAN": 0.652}, "r2SCAN": {"without_the_guest": {"stacking": "hexagonal", "neighbours_ang": "3 N at 1.890, 1 N at 1.896", "bader_charge_e": 2.5}, "neighbours_ang": "3 N at 2.189, 1 N at 2.227", "move_off_the_site_ang": 0.06, "bader_charge_e": 1.41, "gap_on_a_mesh_that_misses_the_band_edges_eV": 3.91}}, {"height_ang": 10.29, "segregation_energy_eV": {"r2SCAN": 0.0}, "r2SCAN": {"without_the_guest": {"stacking": "hexagonal", "neighbours_ang": "3 N at 1.890, 1 N at 1.896", "bader_charge_e": 2.5}, "neighbours_ang": "3 N at 2.191, 1 N at 2.241", "move_off_the_site_ang": 0.02, "bader_charge_e": 1.41, "gap_on_a_mesh_that_misses_the_band_edges_eV": 4.09}}, {"height_ang": -12.18, "role": "the reference", "stands_at_eV": 0.576, "r2SCAN": {"without_the_guest": {"stacking": "hexagonal", "neighbours_ang": "3 N at 1.890, 1 N at 1.896", "bader_charge_e": 2.5}, "neighbours_ang": "3 N at 2.191, 1 N at 2.241", "move_off_the_site_ang": 0.02, "bader_charge_e": 1.41, "gap_on_a_mesh_that_misses_the_band_edges_eV": 4.0}}], "clean_fault_r2SCAN": {"energy_mJ_per_m2": 210, "expansion_along_the_normal_ang": 0.069, "volume_for_each_site_ang3": 10.44}, "perfect_crystal_r2SCAN": {"space_group": "P6_3mc (186)", "unstrained_cell_to_which_the_indices_refer": {"a_ang": 3.107, "b_ang": 3.107, "c_ang": 4.979, "alpha": 90.0, "beta": 90.0, "gamma": 120.0}, "bulk_modulus_at_fixed_shape_and_sites_GPa": 211, "unstrained_gap_eV": 4.91}, "structures_r2SCAN": {"about": "The atoms are those nearest the guest, in Å from it, with z along the fault's normal.", "cell_ang": [[9.321, -5.382, 0.0], [0.0, 10.763, 0.0], [-1.554, -0.897, 24.964]], "at_a_height_of_0.3_ang": ["Ca 0.000 0.000 0.000", "N -1.786 -1.031 -0.744", "N 0.000 2.063 -0.744", "N 1.786 -1.031 -0.744", "N 0.000 0.000 2.241", "Al 1.573 0.908 2.543", "Al 0.000 -1.817 2.543", "Al -1.573 0.908 2.543", "Al 1.555 2.744 -0.059", "Al 3.153 -0.025 -0.059", "Al -1.598 -2.718 -0.059", "Al 1.598 -2.718 -0.059", "Al -3.153 -0.025 -0.059", "Al -1.555 2.744 -0.059", "Al -1.597 -0.922 -2.578", "Al 0.000 1.844 -2.578", "Al 1.597 -0.922 -2.578"], "at_the_reference": ["Ca 0.000 0.000 0.000", "N -1.808 -1.044 -0.665", "N 1.808 -1.044 -0.665", "N 0.000 2.087 -0.665", "N 0.000 0.000 2.241", "N 0.000 0.000 -3.009", "Al -1.603 -0.926 -2.480", "Al 1.604 -0.926 -2.480", "Al 0.000 1.852 -2.480", "Al -1.567 -0.905 2.580", "Al 1.567 -0.905 2.580", "Al 0.000 1.809 2.580", "Al 1.554 2.748 0.019", "Al 3.157 -0.028 0.019", "Al -1.603 -2.720 0.019", "Al 1.603 -2.720 0.019", "Al -3.157 -0.028 0.019", "Al -1.554 2.748 0.019"]}, "run_times": ["r²SCAN relaxation of the perfect crystal, in the DFT code (4 atoms): 10 s on 8 vCPUs (AMD EPYC).", "r²SCAN relaxation of a fault, with single points of it and of the perfect crystal, in the DFT code, 2 runs (20 to 40 atoms): 39 to 118 s each on 16 vCPUs (AMD EPYC).", "a search of a guest's sites and forms on the learned potential PET-MAD (240 atoms): 180 s on 16 vCPUs (AMD EPYC).", "r²SCAN runs of the wide cell without a guest, in the DFT code, 2 runs (240 atoms): 60 to 79 s each on 16 vCPUs (AMD EPYC, Intel Xeon).", "r²SCAN relaxation and single point of a guest at one site, in the DFT code, 6 runs (240 atoms): 187 to 274 s each on 16 vCPUs (AMD EPYC, Intel Xeon, Intel Xeon 6975P-C).", "HSE06 single points on r²SCAN's structures, in the DFT code (240 atoms): 82 s on one H100.", "PBEsol search for the perfect crystal's volume, in the DFT code (4 atoms): 4 s on 8 vCPUs (AMD EPYC).", "PBEsol single points on r²SCAN's structures, in the DFT code, 4 runs (240 atoms): 74 to 128 s each on 16 vCPUs (AMD EPYC, AMD EPYC 9R45, Intel Xeon, Intel Xeon 6975P-C)."]}